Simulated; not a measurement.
{"formula": "Ca5Sb2P", "space_group": "Pnma", "property": "orbital make-up of the electronic states", "method": {"name": "r²SCAN+rVV10, with Löwdin's projections of the states", "program": "our DFT code", "known_error": "In our tests on 61 crystals, our DFT code and VASP agreed within 0.05 eV on a centre and 1 point on a share nine times in ten, but another choice of orbitals often changes a share by 10 to 60% of itself, and typically moves a centre by 0.1 eV, or by 0.3 for an early metal's d and 0.7 for a metal's p."}, "notes": ["Our DFT code projects the states on free atoms' orbitals, made orthogonal by Löwdin's method, and our own script averages over energy, so counts and shares are approximate.", "A shell's centre is the mean energy of the middle 80% of its filled states, over all its element's atoms, and its marks are the means around their 10% and 90% points. Its count includes its share of the bonds, so a formally empty shell has one too.", "Energies are from the valence-band top, and states are counted down to −17 eV. A shell may have gaps between its marks, so its centre is a mean and needn't be a level. Weight in a distant band can pull a mark far out, and the centre too.", "The shares of the highest filled and the lowest empty state are means over any states that are degenerate with them. Those within 0.3 eV can differ, since a flatter band nearby can outweigh that state.", "The rest of the states lies in shells that aren't named, such as most elements' outer s, or in no orbital, as between the atoms. Most metals' empty p shells aren't projected on, so their neighbours' counts and shares take in part of that weight.", "The empty d shell of Ca is projected on for the shares, and not for the counts.", "The d shell of Ca is wide enough to take in part of the neighbours' states, so its weight in the filled states can be too high.", "These states are calculated without spin–orbit coupling, which would split Sb 5p.", "The remaining notes are on the crystal's structure and ground state.", "r²SCAN+rVV10 can choose the wrong magnetic order, or give one to a crystal that really has none."], "values": {"filled_shells": {"Sb 5s": {"electrons_per_atom": 1.8, "centre_eV": -9.02, "lower_mark_eV": -9.3, "upper_mark_eV": -7.9}, "Sb 5p": {"electrons_per_atom": 5.0, "centre_eV": -2.11, "lower_mark_eV": -3.4, "upper_mark_eV": -1.2}, "P 3p": {"electrons_per_atom": 5.0, "centre_eV": -2.46, "lower_mark_eV": -3.4, "upper_mark_eV": -1.6}}, "shares_within_0.3_eV_of_the_valence_band_top_percent": {"Ca 3d": 57, "Sb 5p": 10, "P 3p": 5, "the rest": 28}, "shares_within_0.3_eV_of_the_conduction_band_bottom_percent": {"Ca 3d": 77, "P 3p": 2, "Sb 5p": 2, "the rest": 19}, "shares_of_the_highest_filled_state_percent": {"Ca 3d": 60, "Sb 5p": 7, "P 3p": 7, "the rest": 26}, "shares_of_the_lowest_empty_state_percent": {"Ca 3d": 72, "P 3p": 3, "Sb 5p": 2, "the rest": 23}}, "structure": {"cell": {"a": 12.286, "b": 9.208, "c": 8.056}, "sites": [["Ca", "4c", 0.0026, 0.25, 0.0455], ["Ca", "4c", 0.2136, 0.25, 0.3364], ["Ca", "4c", 0.2962, 0.25, 0.8655], ["Ca", "8d", 0.0706, 0.0377, 0.6855], ["Sb", "8d", 0.1712, 0.5116, 0.0698], ["P", "4c", 0.4853, 0.25, 0.074]], "relaxed_in": "r²SCAN+rVV10", "starting_structure": "a guess, made by putting other elements into another crystal's structure, and relaxing or resizing it with learned potentials"}, "ground_state": {"method": "r²SCAN+rVV10", "program": "our DFT code", "energy_above_hull_meV_per_atom": 0, "magnetic_order": "antiferromagnetic"}, "notes_on_the_results": {"notes": ["The remaining notes are on the crystal's structure and ground state.", "Each spin is spread over several atoms or lies between them. The spin density's absolute value adds up to 0.94 μB per formula unit, and the moments within atomic spheres, without their signs, to 0.23. The state that counts as parallel spins has a net moment of 1.00 μB per formula unit.", "Another opposed order of its spins, which wasn't relaxed, may lie as low, and would have somewhat different moments and bands."]}, "run_times": {"this_property": ["Our DFT code, r²SCAN+rVV10 single point with density of states, 2 runs (32 atoms, 48 k-points, 210-point k-mesh for the density of states, spin-polarised): 9.6 to 12 min each on 16 vCPUs (Intel Xeon).", "Of these, the runs added for the analysis of the shells (methods run: r²SCAN+rVV10) used 2.6 vCPU-hours.", "Of these, the runs added for the analysis of the band edges (methods run: r²SCAN+rVV10) used 3.3 vCPU-hours.", "A calculation may also rest on runs that weren't added for it."]}}